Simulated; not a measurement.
{"series": "Adsorption of the hydrogen halides on hydroxylated monoclinic ZrO₂(001), with 7.5 bridging OH per nm²", "what_changes": "the halogen", "about": "These values are gathered from the members' own records, and the series may have further members that aren't given here. A pair of members is compared in the methods that have both. The methods disagree on it if two put it in opposite orders, each by more than any stated margin, and it's otherwise too close to tell if one is within that margin. Signs are counted likewise. A percentage is null where the mean size is within the margin. Agreement between methods doesn't show that they're right.", "quantities": [{"quantity": "adsorption energy, in eV", "methods_and_checks": ["Plane-wave PAW DFT, with one adsorbate in a periodic slab's cell. A learned potential proposed the poses, r²SCAN+rVV10 relaxed the best, and the other functionals took its lowest structure, which they relaxed again on metals and left as it was elsewhere, so another form may be lower in them. Each value is for the lowest structure found in which the adsorbate stays whole, counted from the clean slab and the free adsorbate, and is negative for binding. A member that reacted in every start, or in effect in its lowest structure, is missing. Reactions weren't searched for and no barrier was calculated, so a member with no remark on a lower product may be only metastable too. Members can also differ in their cell, as each one's coverage shows, and unlike surfaces in their slab's thickness and in how fully they're ended."], "members": [{"member": "HF", "note": "0.9 per nm²; F bonded to the surface's Zr at 2.45 Å, hydrogen-bonded; the search also met a lower product of a reaction, at -1.56 eV in r²SCAN+rVV10; its class is unchecked against measurements", "r²SCAN+rVV10": -0.8, "rev-vdW-DF2": -0.69, "RPBE-D3": -0.57, "HSE06-D3": -0.63, "ωB97M-V": -0.69}, {"member": "HCl", "note": "0.9 per nm²; Cl bonded to the surface's Zr at 3.15 Å, hydrogen-bonded; the search also met a lower product of a reaction, at -1.54 eV in r²SCAN+rVV10; its class is unchecked against measurements", "r²SCAN+rVV10": -0.42, "rev-vdW-DF2": -0.34, "RPBE-D3": -0.3, "HSE06-D3": -0.4, "ωB97M-V": -0.35}, {"member": "HBr", "note": "0.9 per nm²; hydrogen-bonded; the search also met a lower product of a reaction, at -1.62 eV in r²SCAN+rVV10; its class is unchecked against measurements", "r²SCAN+rVV10": -0.41, "rev-vdW-DF2": -0.35, "RPBE-D3": -0.4, "HSE06-D3": -0.45, "ωB97M-V": -0.34}], "agreement": {"margin": 0.05, "all methods": {"on_each_member's_sign": {"agree": 3, "disagree": 0}, "on_each_pair's_order": {"agree": 2, "disagree": 0, "too_close_to_tell": 1}}, "rev-vdW-DF2 against r²SCAN+rVV10": {"on_each_member's_sign": {"agree": 3, "disagree": 0}, "on_each_pair's_order": {"agree": 2, "disagree": 0, "too_close_to_tell": 1}, "mean_difference": 0.0833, "mean_absolute_difference_as_percent_of_the_mean_size": 15.3, "mean_absolute_difference_in_changes_between_members_as_percent_of_their_mean_size": 12.8}, "RPBE-D3 against r²SCAN+rVV10": {"on_each_member's_sign": {"agree": 3, "disagree": 0}, "on_each_pair's_order": {"agree": 2, "disagree": 0, "too_close_to_tell": 1}, "mean_difference": 0.12, "mean_absolute_difference_as_percent_of_the_mean_size": 22.1, "mean_absolute_difference_in_changes_between_members_as_percent_of_their_mean_size": 56.4}, "HSE06-D3 against r²SCAN+rVV10": {"on_each_member's_sign": {"agree": 3, "disagree": 0}, "on_each_pair's_order": {"agree": 2, "disagree": 0, "too_close_to_tell": 1}, "mean_difference": 0.05, "mean_absolute_difference_as_percent_of_the_mean_size": 14.1, "mean_absolute_difference_in_changes_between_members_as_percent_of_their_mean_size": 53.8}, "ωB97M-V against r²SCAN+rVV10": {"on_each_member's_sign": {"agree": 3, "disagree": 0}, "on_each_pair's_order": {"agree": 2, "disagree": 0, "too_close_to_tell": 1}, "mean_difference": 0.0833, "mean_absolute_difference_as_percent_of_the_mean_size": 15.3, "mean_absolute_difference_in_changes_between_members_as_percent_of_their_mean_size": 10.3}}}]}